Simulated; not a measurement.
{"material": "Pnna BiTaO₄(010) on P6₃mc AlN(11-20)", "family": "junctions of semiconductors and insulators", "design": {"substrate": "AlN", "film": "BiTaO4", "fit": 1}, "method": "One abrupt interface between two stoichiometric slabs in vacuum, at 0 K, with the film strained to the substrate. Indices are on the axes of each space group's standard setting. Each crystal was relaxed beforehand in r²SCAN+rVV10 in VASP. The learned potential PET-MAD ranked its faces and endings, and with D3 chose the arrangement, and but for magnetic metals and some other magnets set the film's thinning and inner displacements and each slab's far face, which DFT holds as they are. r²SCAN+rVV10 in our DFT code (PAW, 480 eV, dipole correction) relaxed up to 6 Å on each side of the interface, and the same atoms of each slab alone, for up to three pairs of endings. The values are those of the pair with the highest work of separation less the cost of its two cuts, which is the potential's less what the bare slabs gain in DFT. Band edges are those of the unstrained bulk crystals in HSE06, plus any spin–orbit shift from r²SCAN in VASP, lined up by the atoms' potentials in each slab's middle, and followed to the interface along any field there.", "check_against_measurements": {"summary": "The valence offsets were compared with published measurements on 103 pairs, whatever face was measured, and the conduction offsets on 40, many of them derived from measured gaps. They were 0.91 and 0.93 eV off (root mean square). Half of the valence offsets were within 0.38 eV, but 19 missed by over 1 eV, and the worst by 3.9 eV. Sorted afterwards, those with a face that is said to be made neutral by a partly filled plane, or with a warning of a field, did no better than predicting no change, and those with a gap of over 6 eV were about 1.2 eV off. The work and the dipole are unchecked. About a fifth of the library was added after this comparison: most of its magnets, ordered alloys and semimetals, every crystal of over 24 atoms, and those with Pr, Nd or a noble gas.", "properties": {"valence offset": {"bar": "missed, with a mean error in a change of 0.92 eV, against a bar of 0.35 and 1.76 for predicting no change", "least_change_taken_as_resolved": "0.95 eV"}, "conduction offset": {"bar": "missed, with a mean error in a change of 0.70 eV, against a bar of 0.35 and 1.42 for predicting no change", "least_change_taken_as_resolved": "0.95 eV"}}}, "warnings": ["Nothing tests how far the two crystals would react in time, or whether this interface could be grown. Other faces, endings or oxygen contents can give very different values."], "caution": "Some of these results are doubtful; see the notes after them.", "substrate": {"formula": "AlN", "space_group": "P6_3mc", "lattice_lengths_A": [3.102, 3.102, 4.972], "face": "(11-20)", "cells_in_the_ending": 1, "outer_planes_before_relaxing": "Al₂N₂, Al₂N₂ at 1.6 Å", "on_the_relaxed_bare_face": "each element's outermost atom lies at a depth of 0.0 Å for N and 0.2 Å for Al", "hse06_gap_eV": 5.64, "r2scan_rvv10_gap_without_spin_orbit_coupling_eV": 4.88, "spin_orbit_coupling_included": false, "bare_ionisation_energy_eV": 6.85, "bare_electron_affinity_eV": 1.2}, "film": {"formula": "BiTaO4", "space_group": "Pnna", "lattice_lengths_A": [5.634, 11.756, 4.963], "face": "(010)", "cells_in_the_ending": 1, "outer_planes_before_relaxing": "Bi, O₂ at 1.1 Å, O₂ at 2.3 Å, Ta₂ at 2.9 Å (the cut goes through a plane of Bi₂, and leaves it partly filled, with Bi)", "on_the_relaxed_bare_face": "each element's outermost atom lies at a depth of 0.0 Å for Bi, 0.5 Å for O and 2.2 Å for Ta", "note": "The lattice lengths are the unstrained crystal's, and the bare levels the strained film's.", "hse06_gap_eV": 4.21, "r2scan_rvv10_gap_without_spin_orbit_coupling_eV": 3.47, "spin_orbit_coupling_included": true, "bare_ionisation_energy_eV": 5.96, "bare_electron_affinity_eV": 1.75}, "fit": "1 cell of BiTaO₄(010) on 1 of AlN(11-20), with [001] along [0001], in 26.7 Å² and 96 atoms; the film is strained by +0.2% and −4.7% in the plane and +0.7% along its normal", "values": {"valence_offset_eV": -1.35, "conduction_offset_eV": -2.79, "work_of_separation_J_per_m2": 1.56, "shortest_distance_across_A": 1.9, "interface_dipole_eV": -2.24, "alignment": "staggered (type II), with the lower conduction edge in BiTaO₄ and the higher valence edge in AlN"}, "standard_errors": {"valence_offset_eV": 0.06, "conduction_offset_eV": 0.06, "interface_dipole_eV": 0.06}, "definitions": {"valence_offset_eV": "The film's valence edge less the substrate's.", "conduction_offset_eV": "The film's conduction edge less the substrate's.", "work_of_separation_J_per_m2": "The energy to part the interface into two relaxed slabs, with the film still strained.", "shortest_distance_across_A": "The shortest distance between an atom of the substrate and one of the film.", "interface_dipole_eV": "How far joining raises the film's levels against the substrate's, from where a common vacuum level puts them.", "standard_errors": "Rough allowances for tied endings, a field in a slab, charge in r²SCAN's bands or a semimetal's gap on the k-mesh. They aren't statistical, and leave out the method's own error."}, "search": ["the learned potential PET-MAD, with D3's dispersion, relaxed 32 placings, and has a work of separation of 1.71 J/m² for this one", "AlN ends, before relaxing and in one cell of its face, in Al₂N₂, Al₂N₂ at 1.6 Å", "BiTaO₄ ends, before relaxing and in one cell of its face, in Bi, O₂ at 1.1 Å, O₂ at 2.3 Å, Ta₂ at 2.9 Å (the cut goes through a plane of Bi₂, and leaves it partly filled, with Bi)"], "other_endings": [], "bonding": "shortest distance across 1.90 Å (O–Al, the film's atom first); contacts within 1.17 times their covalent radii and 0.7 Å of both atoms' shortest: O–Al 7.5 per nm² at 1.90–1.93 Å, Bi–N 3.7 per nm² at 2.15 Å", "structure": {"cell_A": [[4.972, 0.0, 0.0], [0.0, 5.372, 0.0], [0.0, 0.0, 56.0]], "symbols": "Al Al N N Al Al N N Al Al N N Al Al N N Al Al N N Al Al N N Al Al N N Al Al N N Al Al N N Al Al N N Al Al N N Al Al N N Bi O O O O Ta Ta O O O O Bi Bi O O O O Ta Ta O O O O Bi Bi O O O O Ta Ta O O O O Bi Bi O O O O Ta Ta O O O O Bi", "substrate_atoms": 48, "positions_from_the_learned_potential_A": [[4.87, 0.73, 7.68], [2.38, 4.64, 7.68], [3.11, 0.9, 7.51], [0.62, 4.48, 7.51], [0.0, 3.57, 8.99], [2.49, 1.8, 8.99], [3.08, 3.58, 9.03], [0.59, 1.79, 9.03], [4.96, 0.89, 10.6], [2.48, 4.48, 10.6], [3.06, 0.91, 10.58], [0.58, 4.47, 10.58], [4.96, 3.58, 12.14], [2.48, 1.79, 12.14], [3.07, 3.58, 12.13], [0.58, 1.79, 12.14], [4.96, 0.9, 13.68], [2.48, 4.48, 13.68], [3.07, 0.9, 13.68], [0.58, 4.48, 13.68], [4.96, 3.58, 15.23], [2.48, 1.79, 15.23], [3.07, 3.58, 15.23], [0.58, 1.79, 15.23], [4.96, 0.9, 16.79], [2.48, 4.48, 16.79], [3.07, 0.9, 16.79], [0.58, 4.48, 16.79], [4.96, 3.58, 18.34], [2.48, 1.79, 18.34], [3.07, 3.58, 18.34], [0.58, 1.79, 18.34], [4.96, 0.89, 19.86], [2.48, 4.47, 19.9], [3.07, 0.89, 19.89], [0.58, 4.47, 19.89], [4.96, 3.57, 21.45], [2.48, 1.79, 21.45], [3.07, 3.58, 21.44], [0.59, 1.79, 21.38], [4.95, 0.86, 22.88], [2.51, 4.46, 23.05], [3.07, 0.89, 23.02], [0.6, 4.47, 23.02], [4.94, 3.49, 24.51], [2.45, 1.9, 24.53], [3.14, 3.56, 24.5], [0.62, 1.8, 24.3], [2.73, 3.27, 48.49], [0.95, 2.57, 47.79], [2.18, 5.16, 47.88], [4.29, 0.82, 46.45], [3.58, 3.42, 46.57], [2.72, 5.29, 46.0], [0.27, 2.51, 45.97], [1.78, 1.41, 45.31], [1.17, 4.08, 45.36], [4.48, 2.17, 44.15], [3.46, 4.8, 44.21], [2.78, 2.92, 43.08], [0.12, 0.23, 43.08], [3.53, 1.09, 41.91], [4.35, 3.78, 41.91], [1.56, 2.39, 40.8], [1.35, 5.08, 40.8], [0.21, 3.52, 40.11], [2.69, 0.84, 40.12], [3.94, 2.29, 39.43], [3.94, 4.98, 39.43], [1.87, 1.15, 38.33], [1.04, 3.84, 38.33], [2.61, 2.99, 37.16], [0.3, 0.31, 37.16], [1.03, 2.13, 36.0], [1.87, 4.82, 36.0], [4.07, 0.81, 34.88], [3.81, 3.5, 34.88], [2.7, 5.07, 34.2], [0.2, 2.38, 34.19], [1.48, 0.95, 33.51], [1.43, 3.64, 33.51], [4.36, 2.07, 32.41], [3.52, 4.75, 32.41], [2.78, 2.92, 31.25], [0.12, 0.23, 31.24], [3.36, 0.97, 30.16], [4.5, 3.66, 30.14], [1.79, 2.68, 28.82], [1.03, 0.03, 28.67], [0.21, 3.63, 28.22], [2.66, 0.95, 28.32], [4.27, 2.02, 27.83], [3.58, 4.74, 27.9], [2.29, 1.18, 26.3], [0.58, 3.8, 26.27], [0.11, 0.71, 26.1]], "relaxed_positions_A": [[4.87, 0.73, 7.68], [2.38, 4.64, 7.68], [3.11, 0.9, 7.51], [0.62, 4.48, 7.51], [0.0, 3.57, 8.99], [2.49, 1.8, 8.99], [3.08, 3.58, 9.03], [0.59, 1.79, 9.03], [4.96, 0.89, 10.6], [2.48, 4.48, 10.6], [3.06, 0.91, 10.58], [0.58, 4.47, 10.58], [4.96, 3.58, 12.14], [2.48, 1.79, 12.14], [3.07, 3.58, 12.13], [0.58, 1.79, 12.14], [4.96, 0.9, 13.68], [2.48, 4.48, 13.68], [3.07, 0.9, 13.68], [0.58, 4.48, 13.68], [4.96, 3.58, 15.23], [2.48, 1.79, 15.23], [3.07, 3.58, 15.23], [0.58, 1.79, 15.23], [4.96, 0.9, 16.79], [2.48, 4.48, 16.79], [3.07, 0.9, 16.79], [0.58, 4.48, 16.79], [4.96, 3.58, 18.34], [2.48, 1.79, 18.34], [3.07, 3.58, 18.34], [0.58, 1.79, 18.34], [4.96, 0.89, 19.87], [2.48, 4.47, 19.9], [3.07, 0.9, 19.9], [0.58, 4.47, 19.9], [4.96, 3.57, 21.45], [2.48, 1.79, 21.46], [3.06, 3.59, 21.45], [0.58, 1.79, 21.4], [4.94, 0.86, 22.89], [2.5, 4.46, 23.06], [3.07, 0.89, 23.04], [0.6, 4.47, 23.04], [4.93, 3.49, 24.52], [2.44, 1.91, 24.55], [3.13, 3.56, 24.53], [0.61, 1.8, 24.32], [2.72, 3.24, 48.51], [0.94, 2.54, 47.81], [2.17, 5.13, 47.9], [4.28, 0.8, 46.47], [3.57, 3.39, 46.59], [2.71, 5.26, 46.02], [0.26, 2.48, 45.99], [1.77, 1.38, 45.33], [1.17, 4.05, 45.38], [4.47, 2.14, 44.17], [3.45, 4.77, 44.23], [2.77, 2.89, 43.1], [0.12, 0.2, 43.1], [3.52, 1.07, 41.93], [4.35, 3.75, 41.93], [1.55, 2.36, 40.82], [1.34, 5.05, 40.82], [0.21, 3.5, 40.13], [2.68, 0.81, 40.14], [3.93, 2.26, 39.45], [3.93, 4.95, 39.45], [1.86, 1.12, 38.35], [1.03, 3.81, 38.35], [2.6, 2.96, 37.18], [0.29, 0.28, 37.18], [1.02, 2.11, 36.02], [1.87, 4.8, 36.02], [4.06, 0.78, 34.9], [3.8, 3.47, 34.9], [2.69, 5.04, 34.22], [0.2, 2.36, 34.22], [1.47, 0.92, 33.53], [1.42, 3.61, 33.53], [4.35, 2.04, 32.43], [3.51, 4.73, 32.43], [2.77, 2.89, 31.27], [0.12, 0.2, 31.26], [3.34, 0.95, 30.19], [4.5, 3.64, 30.17], [1.77, 2.66, 28.86], [1.03, 0.0, 28.72], [0.2, 3.62, 28.24], [2.66, 0.94, 28.34], [4.27, 1.99, 27.85], [3.56, 4.72, 27.93], [2.26, 1.18, 26.33], [0.57, 3.8, 26.3], [0.11, 0.7, 26.1]], "largest_force_eV_per_A": 0.017}, "notes_on_the_results": {"warnings": ["The slab of BiTaO₄ carries a field, by which its levels are put 0.42 eV lower at the interface than in its middle. The values are less sure for that.", "BiTaO₄'s bare levels, and so the dipole, are those of its partly filled plane, and may be far from a real surface's. So may the line-up, where the crystals hardly bond."]}, "run_times": ["structure search with the learned potential PET-MAD and D3 (96 atoms): 226 s on 16 vCPUs (Intel Xeon).", "r²SCAN+rVV10 potentials and edges of a bulk crystal in our DFT code, 2 runs (4 to 24 atoms): 4 to 6 s each on 16 vCPUs (AMD EPYC).", "HSE06 band edges of a bulk crystal in our DFT code (4 atoms): 8 s on 16 vCPUs (Intel Xeon).", "HSE06 band edges of a bulk crystal in our DFT code (24 atoms): 16 s on 60 vCPUs (AMD EPYC).", "r²SCAN+rVV10 relaxation of a slab in our DFT code, 3 runs (48 to 96 atoms): 29 to 246 s each on 16 vCPUs (AMD EPYC).", "r²SCAN+rVV10 single point of a slab in our DFT code, 3 runs (48 to 96 atoms): 21 to 69 s each on 16 vCPUs (AMD EPYC)."]}